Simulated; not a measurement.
{"reaction": "VOCl3 + CH3CH(CH3)OH → VO(CH3CH(CH3)O)Cl2 + HCl", "what": "Protolysis in the gas: the CH3CH(CH3)O of CH3CH(CH3)OH takes the place of Cl on V, and that leaves with its H.", "abbreviations": {"CH3CH(CH3)O": "isopropoxide"}, "about": "One reaction of two uncharged molecules in the gas. The first is a precursor for atomic layer or chemical vapour deposition, a fragment of one or the product of its earlier exchanges, and the other a co-reactant, etchant, by-product or radical that it may meet. Such reactions run where doses overlap, and are only analogues of those on a surface. The reaction was listed by rule, so the same pair may react faster in another way, and its molecules may never have been made. Each is taken as a monomer, though some, such as BH3 and many of Al's, dimerise. Formulas show which atoms are joined, and no multiple bonds.", "method": {"program": "PySCF 2.15.1, in Gaussian basis sets with density fitting. Elements beyond Kr have scalar-relativistic core potentials, and lighter ones no relativity.", "search": "The learned potential OrbMol-v2 searched each molecule's shapes, conformers and spins. It sought the path from random guesses with the bonds half made, and by drawing the free molecules together, and followed each saddle down on both sides. Isomers of one complex are taken to interconvert freely.", "structures": "The lowest few forms of each molecule and the lowest path's saddles were relaxed in ωB97X-D3(BJ), in def2-TZVP with def2-SVP on C and H. So were that path's intermediates, and the reactants' complex and the deepest one where the potential binds them by over 34 kJ/mol, in one whole spin. That functional also gave the harmonic vibrations (by finite differences), the dipoles, the Mayer bond orders and the Hirshfeld charges, whose free atoms are spherical, spin-restricted Hartree–Fock ones.", "energies": "Single points on those structures in def2-TZVPD, with no counterpoise correction. ωB97M-V is the main method, and each molecule has the spin that is lowest in it. Open shells are unrestricted, and so is a singlet saddle, pair's complex or molecule with a partly filled d shell, where ωB97X-D3(BJ) finds that lower. Those states were tested for stability only in that functional, from which the others start. The d⁰ molecules of Cr, Ru and Os were tested too, unless a doubt says otherwise, but are taken as open shells only where all four functionals prefer that by 8 kJ/mol or more, since exact exchange favours it. Other singlet molecules are restricted and untested. r²SCAN has no exact exchange, and usually puts barriers too low. Spin–orbit coupling is left out, but for the levels of free O, OH and halogen atoms, which are from separate first-order PBE0 runs in our DFT code.", "CCSD(T)": "On restricted Hartree–Fock orbitals with a frozen core, in def2-TZVPP, plus MP2's change on going to def2-QZVPP. It isn't extrapolated to a complete basis. Transition metals' outer s and p shells, and the d shells of Ga to Br and In to I, are correlated in these valence bases with no counterpoise correction, which overbinds their saddles and complexes (by up to 26 kJ/mol, or 39%, in a few tests in MP2).", "thermal_terms": "Ideal gases at 1 bar, of rigid rotors with unscaled harmonic vibrations, each in one conformer. The entropy of modes under about 100 cm⁻¹ is damped by Grimme's formula. All the methods share these terms.", "rates": "Transition-state theory from the free reactants over each saddle, with Eckart's tunnelling. That is in series with their meeting, as hard spheres 5 Å across, and with the products' parting, by detailed balance with such a meeting (or for a single product, with its falling apart at kT/h). They're forward rates, in the limit of high pressure, with any complex in a steady state. An error of 10 kJ/mol changes one eightfold at 300 °C. The shared entropies' error can be tenfold too, and isn't in the spread."}, "known_errors": ["Against measurements on small molecules, ωB97M-V missed three of our five marks. Its reaction enthalpies are off by 7 kJ/mol on average (8%) in 27 cases with no transition metal, which passed, and by 20 (24%) in 14 with one, which missed. Its 16 rates of abstraction are off threefold on average, which passed. Its 12 other rates are off twentyfold, and their changes between like cases by 106%, which missed. The worst are its only two of transition metals: Ti(NMe2)4 with NH3 is ten million times too slow, for no known reason, and Fe(CO)4 with H2, which changes spin, 20,000 times too fast. Its 20 activation energies are off by 7 kJ/mol (42%), which missed. In that order CCSD(T), which lacks that Ti case, is off by 6%, 16%, elevenfold, eightfold and 21%. Four more cases have no calculated rate. Nearly all the rates are of silanes and germanes, and none is of Mo, W, Ru, Rh or Ir, nor of an exchange between centres, a silylation, an addition to an oxo or a transfer of O.", "In 47 random cases with a rate, most of them small, a separate search from other random starts gave one over ten times higher in 1 (2%), by 300,000 times, and over ten times lower in 2.", "DFT refines only the potential's lowest saddle for a stage, unless that fails. "], "molecules": {"VOCl3": {"spin": "singlet", "reacting_bonds": ["V–Cl 2.12 Å, order 1.12"], "charges_e": ["V +0.45"], "dipole_D": 0.34, "symmetry_number": 3}, "CH3CH(CH3)OH": {"spin": "singlet", "reacting_bonds": ["H–O 0.96 Å, order 0.98"], "dipole_D": 1.7, "symmetry_number": 1}, "VO(CH3CH(CH3)O)Cl2": {"spin": "singlet", "reacting_bonds": ["V–O 1.71 Å, order 1.17"], "charges_e": ["V +0.49"], "dipole_D": 4.12, "symmetry_number": 1}, "HCl": {"spin": "singlet", "reacting_bonds": ["H–Cl 1.28 Å, order 0.99"], "dipole_D": 1.26, "symmetry_number": 1}}, "reaction_enthalpy_at_298_K_kJ_mol": {"ωB97M-V": -30.9, "PW6B95-D3(BJ)": -26.5, "PBE0-D3(BJ)": -26.4, "r²SCAN-D4": -30.5, "CCSD(T)": -34.8, "range": "8.4 kJ/mol, 28% of their mean size", "signs": "agree"}, "of_which_zero_point_kJ_mol": -9.7, "reaction_entropy_at_298_K_J_mol_K": -31.5, "ωB97M-V_reaction_free_energy_at_1_bar_kJ_mol": {"100 °C": -18.6, "200 °C": -14.6, "300 °C": -10.6, "400 °C": -6.6}, "paths": [{"whole_spin": "singlet", "tries": 176, "path": "The lowest found. A lower one may exist.", "stages": [{"saddle_between": "the reactants' complex and the products' complex, by descents on the potential, whose saddle is like this one", "imaginary_mode_cm-1": "797i", "enthalpy_over_the_free_reactants_at_298_K_kJ_mol": {"ωB97M-V": 28.1, "PW6B95-D3(BJ)": 29.6, "PBE0-D3(BJ)": 21.7, "r²SCAN-D4": 12.8, "CCSD(T)": 25.8, "range": "16.8 kJ/mol, 71% of their mean size", "signs": "agree"}, "of_which_zero_point_kJ_mol": -10.5, "entropy_at_298_K_J_mol_K": -176.8, "parting": ["V–Cl 2.69 Å, order 0.48", "H–O 1.32 Å, order 0.27"], "forming": ["V–O 1.86 Å, order 0.74", "H–Cl 1.45 Å, order 0.64"], "charge_on_the_first_reactants_atoms_e": -0.12, "structure_Å": "V 0.00 0.00 0.00; Cl 0.00 -1.26 1.75; Cl 0.88 1.34 -2.16; Cl -0.27 1.94 0.88; O -1.28 -0.42 -0.73; C 3.23 -2.22 -1.57; H 3.56 -3.27 -1.67; H 3.21 -1.77 -2.57; H 3.96 -1.68 -0.95; C 1.85 -2.17 -0.94; H 1.88 -2.62 0.07; C 0.77 -2.85 -1.77; H -0.20 -2.83 -1.26; H 1.04 -3.90 -1.94; H 0.67 -2.35 -2.75; O 1.52 -0.78 -0.73; H 1.51 0.13 -1.69"}]}], "rates": {"°C": [100, 200, 300, 400], "log10_rate_constant_cm3_per_molecule_and_s": {"ωB97M-V": [-19.5, -18.7, -18.1, -17.6], "PW6B95-D3(BJ)": [-19.7, -18.8, -18.2, -17.7], "PBE0-D3(BJ)": [-18.6, -18.0, -17.5, -17.1], "r²SCAN-D4": [-17.4, -17.0, -16.7, -16.4], "CCSD(T)": [-19.2, -18.4, -17.9, -17.4], "range": [2.3, 1.8, 1.5, 1.3]}, "ωB97M-V_log10_chance_per_collision": [-10.0, -9.2, -8.7, -8.3], "ωB97M-V_limited_at_300_°C_by": "a saddle", "ωB97M-V_tunnelling_factor_at_the_highest_saddle": [1.5, 1.3, 1.2, 1.1]}, "run_times": ["search over shapes, conformers and spins, with the learned potential OrbMol-v2, 4 runs (2 to 15 atoms): 10 to 98 s each on 4 vCPUs (AMD EPYC, Intel Xeon).", "ωB97X-D3(BJ) relaxations and vibrations, and single points in four functionals, in PySCF, 2 runs (5 to 15 atoms): 162 to 1,855 s each on 8 vCPUs (AMD EPYC, Intel Xeon).", "ωB97X-D3(BJ) relaxations and vibrations, and single points in four functionals, in PySCF, 2 runs (2 to 12 atoms): 8 to 201 s each on 4 vCPUs (AMD EPYC).", "search for a reaction's path, with the learned potential OrbMol-v2, 2 runs (17 atoms): 436 to 448 s each on 16 vCPUs (AMD EPYC).", "ωB97X-D3(BJ) saddle search and vibrations, and single points in four functionals, in PySCF (17 atoms): 963 s on 16 vCPUs (AMD EPYC).", "CCSD(T) in a triple-zeta basis, and MP2 in that and a quadruple-zeta one, in PySCF, 2 runs (15 to 17 atoms): 3,776 to 15,739 s each on 32 vCPUs (AMD EPYC).", "CCSD(T) in a triple-zeta basis, and MP2 in that and a quadruple-zeta one, in PySCF, 2 runs (5 to 12 atoms): 253 to 396 s each on 8 vCPUs (AMD EPYC, Intel Xeon).", "CCSD(T) in a triple-zeta basis, and MP2 in that and a quadruple-zeta one, in PySCF (2 atoms): 4 s on 4 vCPUs (AMD EPYC)."]}